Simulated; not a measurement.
{"reaction": "IrF6 + CH3 → IrF5 + CH3F", "what": "Abstraction in the gas: CH3 takes F from Ir.", "about": "One reaction of two uncharged molecules in the gas. The first is a precursor for atomic layer or chemical vapour deposition, a fragment of one or the product of its earlier exchanges, and the other a co-reactant, etchant, by-product or radical that it may meet. Such reactions run where doses overlap, and are only analogues of those on a surface. The reaction was listed by rule, so the same pair may react faster in another way, and its molecules may never have been made. Each is taken as a monomer, though some, such as BH3 and many of Al's, dimerise. Formulas show which atoms are joined, and no multiple bonds.", "method": {"program": "PySCF 2.15.1, in Gaussian basis sets with density fitting. Elements beyond Kr have scalar-relativistic core potentials, and lighter ones no relativity.", "search": "The learned potential OrbMol-v2 searched each molecule's shapes, conformers and spins. It sought the path from random guesses with the bonds half made, and by drawing the free molecules together, and followed each saddle down on both sides. Isomers of one complex are taken to interconvert freely.", "structures": "The lowest few forms of each molecule and the lowest path's saddles were relaxed in ωB97X-D3(BJ), in def2-TZVP with def2-SVP on C and H. So were that path's intermediates, and the reactants' complex and the deepest one where the potential binds them by over 34 kJ/mol, in one whole spin. That functional also gave the harmonic vibrations (by finite differences), the dipoles, the Mayer bond orders and the Hirshfeld charges, whose free atoms are spherical, spin-restricted Hartree–Fock ones.", "energies": "Single points on those structures in def2-TZVPD, with no counterpoise correction. ωB97M-V is the main method, and each molecule has the spin that is lowest in it. Open shells are unrestricted, and so is a singlet saddle, pair's complex or molecule with a partly filled d shell, where ωB97X-D3(BJ) finds that lower. Those states were tested for stability only in that functional, from which the others start. The d⁰ molecules of Cr, Ru and Os were tested too, unless a doubt says otherwise, but are taken as open shells only where all four functionals prefer that by 8 kJ/mol or more, since exact exchange favours it. Other singlet molecules are restricted and untested. r²SCAN has no exact exchange, and usually puts barriers too low. Spin–orbit coupling is left out, but for the levels of free O, OH and halogen atoms, which are from separate first-order PBE0 runs in our DFT code.", "CCSD(T)": "On restricted Hartree–Fock orbitals with a frozen core, in def2-TZVPP, plus MP2's change on going to def2-QZVPP. It isn't extrapolated to a complete basis. Transition metals' outer s and p shells, and the d shells of Ga to Br and In to I, are correlated in these valence bases with no counterpoise correction, which overbinds their saddles and complexes (by up to 26 kJ/mol, or 39%, in a few tests in MP2).", "thermal_terms": "Ideal gases at 1 bar, of rigid rotors with unscaled harmonic vibrations, each in one conformer. The entropy of modes under about 100 cm⁻¹ is damped by Grimme's formula. All the methods share these terms."}, "known_errors": ["Against measurements on small molecules, ωB97M-V missed three of our five marks. Its reaction enthalpies are off by 7 kJ/mol on average (8%) in 27 cases with no transition metal, which passed, and by 20 (24%) in 14 with one, which missed. Its 16 rates of abstraction are off threefold on average, which passed. Its 12 other rates are off twentyfold, and their changes between like cases by 106%, which missed. The worst are its only two of transition metals: Ti(NMe2)4 with NH3 is ten million times too slow, for no known reason, and Fe(CO)4 with H2, which changes spin, 20,000 times too fast. Its 20 activation energies are off by 7 kJ/mol (42%), which missed. In that order CCSD(T), which lacks that Ti case, is off by 6%, 16%, elevenfold, eightfold and 21%. Four more cases have no calculated rate. Nearly all the rates are of silanes and germanes, and none is of Mo, W, Ru, Rh or Ir, nor of an exchange between centres, a silylation, an addition to an oxo or a transfer of O.", "In 47 random cases with a rate, most of them small, a separate search from other random starts gave one over ten times higher in 1 (2%), by 300,000 times, and over ten times lower in 2.", "DFT refines only the potential's lowest saddle for a stage, unless that fails. "], "molecules": {"IrF6": {"spin": "quartet", "reacting_bonds": ["Ir–F 1.83 Å, order 0.96"], "charges_e": ["Ir +0.87"], "dipole_D": 0.0, "symmetry_number": 24}, "CH3": {"spin": "doublet", "dipole_D": 0.0, "symmetry_number": 6}, "IrF5": {"spin": "triplet", "other_spins_over_it_kJ_mol": {"singlet, as one determinant that mixes spins (⟨S²⟩ is 1.00 in ωB97M-V), so the pure spin's gap can be twice this": {"ωB97M-V": 28.3, "PW6B95-D3(BJ)": 25.5, "PBE0-D3(BJ)": 26.7, "r²SCAN-D4": 27.1}, "quintet": {"ωB97M-V": 29.1, "PW6B95-D3(BJ)": 26.9, "PBE0-D3(BJ)": 15.9, "r²SCAN-D4": -8.6}}, "charges_e": ["Ir +0.84"], "dipole_D": 1.39, "symmetry_number": 2}, "CH3F": {"spin": "singlet", "reacting_bonds": ["C–F 1.39 Å, order 0.86"], "charges_e": ["C -0.01"], "dipole_D": 1.96, "symmetry_number": 3}}, "reaction_enthalpy_at_298_K_kJ_mol": {"ωB97M-V": -161.7, "PW6B95-D3(BJ)": -147.5, "PBE0-D3(BJ)": -125.6, "r²SCAN-D4": -56.1, "CCSD(T)": -141.7, "range": "105.6 kJ/mol, 83% of their mean size", "signs": "agree"}, "of_which_zero_point_kJ_mol": 15.6, "reaction_entropy_at_298_K_J_mol_K": 41.5, "ωB97M-V_reaction_free_energy_at_1_bar_kJ_mol": {"100 °C": -176.8, "200 °C": -180.0, "300 °C": -182.8, "400 °C": -185.3}, "paths": [{"whole_spin": "triplet", "tries": 240, "path": "The lowest found, which DFT didn't confirm whole, so it has no rate. A lower one may exist.", "stages": [{"no_saddle_in_DFT": "The potential has one between the reactants' complex and the products' complex. DFT converged one from it, but its descents didn't reach those minima.", "electronic_energy_of_the_potentials_saddle_over_the_free_reactants_kJ_mol": {"ωB97M-V": -18.4, "PW6B95-D3(BJ)": -49.4, "PBE0-D3(BJ)": -36.0, "r²SCAN-D4": -43.8, "range": "31.0 kJ/mol, 84% of their mean size", "signs": "agree"}}], "lowest_complexes_found": [{"what": "the products' complex", "enthalpy_over_the_free_reactants_at_298_K_kJ_mol": {"ωB97M-V": -278.3, "PW6B95-D3(BJ)": -256.3, "PBE0-D3(BJ)": -232.0, "r²SCAN-D4": -173.9, "range": "104.4 kJ/mol, 44% of their mean size", "signs": "agree"}, "entropy_at_298_K_J_mol_K": -107.4, "parting": ["Ir–F 2.11 Å, order 0.30"], "forming": ["C–F 1.45 Å, order 0.70"], "charge_on_the_first_reactants_atoms_e": -0.29, "spin_on_them": 2.0}]}], "doubts": ["An open 5d shell has strong spin–orbit coupling, which is left out, and can move these energies by tens of kJ/mol.", "Some of these results are doubtful; see the notes after them."], "notes_on_the_results": {"doubts": ["IrF5 is lower as a quintet in r²SCAN-D4 (9 kJ/mol), but every method's values are for the triplet.", "At 100 °C and 1 bar a complex's free energy in ωB97M-V is 61 kJ/mol under both the free reactants' and the products'. So once collisions have cooled it the pair can be held there."]}, "run_times": ["search over shapes, conformers and spins, with the learned potential OrbMol-v2, 4 runs (4 to 7 atoms): 13 to 40 s each on 4 vCPUs (AMD EPYC, Intel Xeon).", "ωB97X-D3(BJ) relaxations and vibrations, and single points in four functionals, in PySCF, 2 runs (6 to 7 atoms): 3,245 to 4,866 s each on 16 vCPUs (AMD EPYC).", "ωB97X-D3(BJ) relaxations and vibrations, and single points in four functionals, in PySCF, 2 runs (4 to 5 atoms): 17 to 24 s each on 4 vCPUs (AMD EPYC).", "search for a reaction's path, with the learned potential OrbMol-v2, 2 runs (11 atoms): 239 to 428 s each on 16 vCPUs (AMD EPYC).", "ωB97X-D3(BJ) saddle search and vibrations, and single points in four functionals, in PySCF (11 atoms): 5,569 s on 8 vCPUs (Intel Xeon).", "ωB97X-D3(BJ) relaxation of a complex, its vibrations, and single points in four functionals, in PySCF (11 atoms): 2,147 s on 8 vCPUs (AMD EPYC).", "CCSD(T) in a triple-zeta basis, and MP2 in that and a quadruple-zeta one, in PySCF, 2 runs (6 to 7 atoms): 2,091 to 3,029 s each on 16 vCPUs (AMD EPYC).", "CCSD(T) in a triple-zeta basis, and MP2 in that and a quadruple-zeta one, in PySCF, 2 runs (4 to 5 atoms): 11 to 18 s each on 4 vCPUs (AMD EPYC)."]}